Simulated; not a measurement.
{"formula": "Rh2Cm2O7", "space_group": "Fd-3m", "property": "band gap", "method": {"name": "HSE06, without phonons or spin–orbit coupling", "program": "dft"}, "notes": ["HSE06 exaggerates a metal's splitting of the spins, and can make a half-metal of one that really has no such gap, or no moments.", "The calculation keeps the crystal's symmetry, so it could miss a gap that needs orbitals or charges to order, or atoms to pair.", "Spin–orbit coupling, which is left out, can open a gap in a partly filled 4d or 5d shell.", "The remaining notes are on the crystal's structure and ground state.", "Nearly all the compounds of Cm from which the hull is built are copies of like elements' compounds, so a missing competing phase is likelier than usual.", "Without a U, r²SCAN can turn an insulating oxide or halide with moments into a metal.", "The magnetic orders were compared without spin–orbit coupling, which is strong on Rh, and can change which is lowest.", "r²SCAN can give a metal moments that are too large, or that the real one lacks, and can choose the wrong order."], "caution": "Some of these results are doubtful; see the notes after them.", "structure": {"origin_choice": 2, "cell": {"a": 10.291}, "sites": [["Rh", "16c", 0, 0, 0], ["Cm", "16d", 0.5, 0.5, 0.5], ["O", "8b", 0.375, 0.375, 0.375], ["O", "48f", 0.3326, 0.125, 0.125]], "relaxed_in": "r²SCAN", "starting_structure": "a guess, made by putting other elements into another crystal's structure, with its cell estimated from like compounds, by learned potentials and a fit to DFT's volumes"}, "values": {"band_gap_eV": 0.0, "gap_of_one_spin_eV": 3.16}, "ground_state": {"method": "r²SCAN", "program": "dft", "energy_above_hull_meV_per_atom": 0, "band_gap_eV": 0.0, "band_gap_with_spin_orbit_eV": 0.0, "magnetic_order": "ferrimagnetic", "kind_of_order_is_decided_in_this_method": false}, "notes_on_the_results": {"notes": ["It is a half-metal in HSE06: the minority spin has a gap of 3.16 eV, with the Fermi level about 0.9 eV above the gap's lower edge.", "HSE06's state is the lower of two that were found with the d or f orbitals filled differently, by 1 meV per atom.", "In r²SCAN it is a half-metal too.", "The remaining notes are on the crystal's structure and ground state.", "The magnetic order is undecided, since the lowest states are too close to rank with confidence."], "on_the_method": {"known_error": "In our tests HSE06 and r²SCAN disagreed on which magnets are half-metals, as on Co₂MnSi and Co₂FeSi, and we have no test of one spin's gap against measurement."}}, "run_times": {"this_property": ["HSE06 single point with band energies (22 atoms, 4×4×4 k-mesh, bands at 5 k-points, spin-polarised): 5.9 min on 16 vCPUs (Intel Xeon).", "HSE06 single point with band energies (22 atoms, 4×4×4 k-mesh, bands at 5 k-points, spin-polarised): 8.0 min on 32 vCPUs (Intel Xeon).", "PBEsol+U single point, 3 runs (22 atoms, 2×2×2 k-mesh, spin-polarised): 10 to 16 s each on 4 vCPUs (Intel Xeon), summing to 42 s.", "PBEsol+U search for the lowest filling of the orbitals (22 atoms, 2×2×2 k-mesh, spin-polarised, light settings): 6.8 min on 4 vCPUs (Intel Xeon).", "Together these used 6.3 vCPU-hours."]}}